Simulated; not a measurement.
{"series": "Paramagnetic Cr on a site of a group-IV crystal, at the charge +1, with S = 1/2", "what_changes": "the host or the site, and with them perhaps the atom that holds the spin", "about": "These values are gathered from the members' own records, and the series may have further members that aren't given here. A pair of members is compared in the methods that have both. The methods disagree on it if two put it in opposite orders, each by more than any stated margin, and it's otherwise too close to tell if one is within that margin. Signs are counted likewise. A percentage is null where the mean size is within the margin. Agreement between methods doesn't show that they're right.", "quantities": [{"quantity": "the isotropic hyperfine coupling of ⁵³Cr, in MHz", "methods_and_checks": ["These are calculated by DFT in VASP, in HSE06, a dielectric-dependent PBE0, r²SCAN and PBEsol, all at HSE06's static structure, with no spin–orbit coupling. Even in the hybrids, a small isotropic part can be off by tens of per cent or more for that reason, as each record's tests on radicals show. Each cell has one k-point. For the same spin density a coupling goes as 1/S. Against measured couplings, HSE06's median error in size was 7% for nuclei other than transition-metal guests' own, which passed our check, and 39% for those, which missed it: d³ and d⁵ ions were too small, and the d⁷ and d⁸ ions of Co, Ni and Cu too large."], "members": [{"member": "Cr_Si(+1) in 3C-SiC", "note": "its own record has a further note; a core term was replaced from the other methods", "HSE06": 16.3, "DD-PBE0": 16.7, "PBEsol": 18.4}, {"member": "Cr_Si(+1) in 4H-SiC", "note": "on the hexagonal site of Si; a core term was replaced from the other methods", "HSE06": 15.9, "DD-PBE0": 16.5, "PBEsol": 17.4}]}, {"quantity": "the net spin in the space that is nearer to the guest than to any other atom, in electrons", "methods_and_checks": ["These are calculated by DFT in VASP, in HSE06, a dielectric-dependent PBE0, r²SCAN and PBEsol, all at HSE06's static structure, with no spin–orbit coupling. Even in the hybrids, a small isotropic part can be off by tens of per cent or more for that reason, as each record's tests on radicals show. Each cell has one k-point. For the same spin density a coupling goes as 1/S. Against measured couplings, HSE06's median error in size was 7% for nuclei other than transition-metal guests' own, which passed our check, and 39% for those, which missed it: d³ and d⁵ ions were too small, and the d⁷ and d⁸ ions of Co, Ni and Cu too large."], "members": [{"member": "Cr_Si(+1) in 3C-SiC", "note": "its own record has a further note; a core term was replaced from the other methods", "HSE06": 1.263, "DD-PBE0": 1.181, "r²SCAN": 1.216, "PBEsol": 1.079}, {"member": "Cr_Si(+1) in 4H-SiC", "note": "on the hexagonal site of Si; a core term was replaced from the other methods", "HSE06": 1.247, "DD-PBE0": 1.159, "r²SCAN": 1.174, "PBEsol": 1.042}], "agreement": {"margin": 0.02, "all methods": {"on_each_member's_sign": {"agree": 2, "disagree": 0}, "on_each_pair's_order": {"agree": 0, "disagree": 0, "too_close_to_tell": 1}}, "DD-PBE0 against HSE06": {"on_each_member's_sign": {"agree": 2, "disagree": 0}, "on_each_pair's_order": {"agree": 0, "disagree": 0, "too_close_to_tell": 1}, "mean_difference": -0.085, "mean_absolute_difference_as_percent_of_the_mean_size": 6.8, "mean_absolute_difference_in_changes_between_members_as_percent_of_their_mean_size": null}, "r²SCAN against HSE06": {"on_each_member's_sign": {"agree": 2, "disagree": 0}, "on_each_pair's_order": {"agree": 0, "disagree": 0, "too_close_to_tell": 1}, "mean_difference": -0.06, "mean_absolute_difference_as_percent_of_the_mean_size": 4.8, "mean_absolute_difference_in_changes_between_members_as_percent_of_their_mean_size": null}, "PBEsol against HSE06": {"on_each_member's_sign": {"agree": 2, "disagree": 0}, "on_each_pair's_order": {"agree": 0, "disagree": 0, "too_close_to_tell": 1}, "mean_difference": -0.195, "mean_absolute_difference_as_percent_of_the_mean_size": 15.5, "mean_absolute_difference_in_changes_between_members_as_percent_of_their_mean_size": null}}}]}